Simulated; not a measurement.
{"series": "Adsorption of chlorinating gases on Si(100)-(2×1), with one NH₂ and one H on each dimer, and every NH₂ on the same side of the row", "what_changes": "the gas", "about": "These values are gathered from the members' own records, and the series may have further members that aren't given here. A pair of members is compared in the methods that have both. The methods disagree on it if two put it in opposite orders, each by more than any stated margin, and it's otherwise too close to tell if one is within that margin. Signs are counted likewise. A percentage is null where the mean size is within the margin. Agreement between methods doesn't show that they're right.", "quantities": [{"quantity": "adsorption energy, in eV", "methods_and_checks": ["Plane-wave PAW DFT, with one adsorbate in a periodic slab's cell. A learned potential proposed the poses, r²SCAN+rVV10 relaxed the best, and the other functionals took its lowest structure, which they relaxed again on metals and left as it was elsewhere, so another form may be lower in them. Each value is for the lowest structure found in which the adsorbate stays whole, counted from the clean slab and the free adsorbate, and is negative for binding. A member that reacted in every start, or in effect in its lowest structure, is missing. Reactions weren't searched for and no barrier was calculated, so a member with no remark on a lower product may be only metastable too. Members can also differ in their cell, as each one's coverage shows, and unlike surfaces in their slab's thickness and in how fully they're ended."], "members": [{"member": "HCl", "note": "0.8 per nm²; no bond to the surface; the search also met a lower product of a reaction, at -0.91 eV in r²SCAN+rVV10; its class is unchecked against measurements", "r²SCAN+rVV10": -0.25, "rev-vdW-DF2": -0.24, "RPBE-D3": -0.23, "HSE06-D3": -0.28, "ωB97M-V": -0.22}, {"member": "Cl2", "note": "0.8 per nm²; Cl partly bonded to the surface's N at 2.25 Å, hydrogen-bonded; the search also met a lower product of a reaction, at -3.82 eV in r²SCAN+rVV10; its class is unchecked against measurements", "r²SCAN+rVV10": -0.66, "rev-vdW-DF2": -0.69, "RPBE-D3": -0.63, "HSE06-D3": -0.52, "ωB97M-V": -0.28}, {"member": "BCl3", "note": "0.8 per nm²; B bonded to the surface's N at 1.58 Å, hydrogen-bonded; its class is unchecked against measurements", "r²SCAN+rVV10": -1.49, "rev-vdW-DF2": -1.43, "RPBE-D3": -1.3, "HSE06-D3": -1.65, "ωB97M-V": -1.69}], "agreement": {"margin": 0.05, "all methods": {"on_each_member's_sign": {"agree": 3, "disagree": 0}, "on_each_pair's_order": {"agree": 3, "disagree": 0}}, "rev-vdW-DF2 against r²SCAN+rVV10": {"on_each_member's_sign": {"agree": 3, "disagree": 0}, "on_each_pair's_order": {"agree": 3, "disagree": 0}, "mean_difference": 0.0133, "mean_absolute_difference_as_percent_of_the_mean_size": 4.2, "mean_absolute_difference_in_changes_between_members_as_percent_of_their_mean_size": 7.3}, "RPBE-D3 against r²SCAN+rVV10": {"on_each_member's_sign": {"agree": 3, "disagree": 0}, "on_each_pair's_order": {"agree": 3, "disagree": 0}, "mean_difference": 0.08, "mean_absolute_difference_as_percent_of_the_mean_size": 10.0, "mean_absolute_difference_in_changes_between_members_as_percent_of_their_mean_size": 13.7}, "HSE06-D3 against r²SCAN+rVV10": {"on_each_member's_sign": {"agree": 3, "disagree": 0}, "on_each_pair's_order": {"agree": 3, "disagree": 0}, "mean_difference": -0.0167, "mean_absolute_difference_as_percent_of_the_mean_size": 13.7, "mean_absolute_difference_in_changes_between_members_as_percent_of_their_mean_size": 24.2}, "ωB97M-V against r²SCAN+rVV10": {"on_each_member's_sign": {"agree": 3, "disagree": 0}, "on_each_pair's_order": {"agree": 3, "disagree": 0}, "mean_difference": 0.07, "mean_absolute_difference_as_percent_of_the_mean_size": 25.4, "mean_absolute_difference_in_changes_between_members_as_percent_of_their_mean_size": 46.8}}}]}